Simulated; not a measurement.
{"formula": "PdTi6S12", "space_group": "C2/m", "property": "plasma frequency and Fermi velocity", "method": {"name": "r²SCAN", "program": "The DFT code and BoltzTraP2 26.3.1", "known_error": "In our tests on 28 metals, its plasma frequencies missed the measured ones by 13% in the median and were mostly too high, most of all in the magnets Fe and FeSn, at 1.7 and 2.6 times the measured."}, "notes": ["BoltzTraP2 interpolated the bands from 446 irreducible k-points. The sums over the Fermi surface are at 300 K, without spin–orbit coupling. The plasma frequency is Drude's, unscreened. All electrons are taken to have one mean free path λ, which isn't calculated. Correlations that make electrons heavier are left out."], "values": {"plasma_frequency_eV": 1.46, "rms_fermi_velocity_1e5_m_per_s": 2.65, "resistivity_times_mean_free_path_1e-16_ohm_m2": 65.8, "lowest_plasma_frequency_eV": 1.14, "highest_plasma_frequency_eV": 1.67, "resistivity_times_mean_free_path_along_best_axis_1e-16_ohm_m2": 51.8, "resistivity_times_mean_free_path_along_worst_axis_1e-16_ohm_m2": 101}, "structure": {"cell": {"a": 13.148, "b": 10.256, "c": 5.943, "beta": 116.14}, "sites": [["Pd", "2a", 0, 0, 0], ["Ti", "4i", 0.258, 0, 0.2578], ["Ti", "8j", 0.2495, 0.1661, 0.7467], ["S", "4i", 0.1309, 0, 0.4665], ["S", "4i", 0.3703, 0, 0.0315], ["S", "8j", 0.1291, 0.3324, 0.4643], ["S", "8j", 0.1317, 0.167, 0.9666]], "relaxed_in": "r²SCAN", "starting_structure": "a guess, made by putting other elements into another crystal's structure, and relaxing or resizing it with learned potentials"}, "ground_state": {"method": "r²SCAN", "program": "dft", "energy_above_hull_meV_per_atom": 2, "magnetic_order": "none"}, "notes_on_the_results": {"notes": ["The plasma frequency is 1.67 eV at 10° from a, 1.52 along b and 1.14 at 10° from the normal to the ab plane, with a root mean square of 1.46. On their own k-mesh, these sums have 0.22 states per eV and atom at the Fermi level.", "The resistivity times λ is 51.8 × 10⁻¹⁶ Ω m² at 6° from a, 61.3 along b and 101 at 6° from the normal to the ab plane, with a harmonic mean of 65.8."]}, "run_times": {"this_property": ["r²SCAN single point with band energies, 5 runs (19 atoms, 147 k-points): from 19 s (bands at 72 k-points) to 47 s (bands at 320 k-points) on 16 vCPUs (AMD EPYC), summing to 2.7 min.", "BoltzTraP2, band interpolation and Boltzmann transport, 3 runs (19 atoms, 7 bands): from 2 s (72 irreducible k-points) to 3 s (446 irreducible k-points) on 4 vCPUs (Intel Xeon), summing to 7 s.", "Together these used 44 vCPU-minutes."]}}